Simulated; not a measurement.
{"series": "Wet etching of Sn(OH)₃–OSn(OH)₃ by F⁻", "what_changes": "the number of explicit waters", "about": "These values are gathered from the members' own records, and the series may have further members that aren't given here. A pair of members is compared in the methods that have both. The methods disagree on it if two put it in opposite orders, each by more than any stated margin, and it's otherwise too close to tell if one is within that margin. Signs are counted likewise. A percentage is null where the mean size is within the margin. Agreement between methods doesn't show that they're right.", "quantities": [{"quantity": "the free-energy barrier at 25 °C, in kJ/mol, as the largest rise from the separate reactants, their complex or an intermediate", "methods_and_checks": ["Each cluster is a free molecule, whose name gives the bond that breaks after a dash, or as atoms 1 and 2 of its SMILES, and one step's rate isn't a film's etch rate. The functionals' values are def2-TZVPD single points by PySCF 2.15.1, in SMD water unless another continuum is named, on B3LYP-D4's structures, which a learned potential proposed, and with B3LYP-D4's vibrations. Any CCSD(T) is Psi4 1.11's DLPNO, with MP2's correction to the basis limit and ωB97M-V's solvation. The separate reactants are the cluster alone, and the etchant with its waters, each at 1 mol/L but for water, which is pure. Every method's barrier is along the path whose top is the lowest found by ωB97M-V, though it may start from a minimum beside that path, and every method's highest free energy is on that same path, which needn't be the lowest by the other methods. These calculations missed their check against measurements. ωB97M-V's barriers are 13 kJ/mol (17%) off on average for molecules in water, and order 49 of 53 clearly different pairs rightly, but its differences are about as far off as the measured ones are large. Against films' etch rates it's 27 kJ/mol (30%) off for Si, Ge and their compounds, and 44 (54%) too low for metals' oxides. It orders only 24 of 35 clear pairs of films rightly, and wrongly makes nitride faster than silica in dilute HF, and Ge slower than Si in H₂O₂.", "A metal starts with at most four neighbours here, fewer than it has in many solids, and so may react far more easily than its film. Its levels include its uptake of water, which is taken to be fast, so they aren't like for like with a nonmetal's. It can take up only the case's own few waters, which it shares with any second metal, so it may still have too few.", {"for": ["no further water molecules", "1 further water molecule"], "about": "The continuum alone hydrates a small ion too weakly, so with few waters the separate reactants lie too high, by tens of kJ/mol where there are none, and the levels above them are too low. The barrier can still be much higher, with so little water to carry a proton or hydrate the group that leaves."}], "members": [{"member": "no further water molecules", "note": "Binding first.", "ωB97M-V": 111.1, "PBE0-D3(BJ)": 101.2, "r²SCAN-D4": 104.6, "LC-ωPBE-D3(BJ)": 111.7, "ωB97M-V in C-PCM": 119.2}, {"member": "1 further water molecule", "note": "Binding first.", "ωB97M-V": 70.7, "PBE0-D3(BJ)": 61.3, "r²SCAN-D4": 65.2, "LC-ωPBE-D3(BJ)": 70.0, "ωB97M-V in C-PCM": 75.5}, {"member": "2 further water molecules", "note": "Binding first.", "ωB97M-V": 44.8, "PBE0-D3(BJ)": 40.9, "r²SCAN-D4": 44.4, "LC-ωPBE-D3(BJ)": 43.5, "ωB97M-V in C-PCM": 48.9}, {"member": "3 further water molecules", "note": "Binding first.", "ωB97M-V": 47.9, "PBE0-D3(BJ)": 43.1, "r²SCAN-D4": 48.7, "LC-ωPBE-D3(BJ)": 47.4, "ωB97M-V in C-PCM": 47.4}, {"member": "4 further water molecules", "note": "Binding first.", "ωB97M-V": 55.8, "PBE0-D3(BJ)": 49.9, "r²SCAN-D4": 56.1, "LC-ωPBE-D3(BJ)": 55.2, "ωB97M-V in C-PCM": 45.7}, {"member": "6 further water molecules", "note": "Binding first. Its record lists a doubt.", "ωB97M-V": 46.1, "PBE0-D3(BJ)": 42.4, "r²SCAN-D4": 49.2, "LC-ωPBE-D3(BJ)": 44.9, "ωB97M-V in C-PCM": 49.9}], "agreement": {"margin": 4.0, "all methods": {"on_each_member's_sign": {"agree": 6, "disagree": 0}, "on_each_pair's_order": {"agree": 9, "disagree": 1, "too_close_to_tell": 5}}, "PBE0-D3(BJ) against ωB97M-V": {"on_each_member's_sign": {"agree": 6, "disagree": 0}, "on_each_pair's_order": {"agree": 12, "disagree": 0, "too_close_to_tell": 3}, "mean_difference": -6.27, "mean_absolute_difference_as_percent_of_the_mean_size": 10.0, "mean_absolute_difference_in_changes_between_members_as_percent_of_their_mean_size": 11.8}, "r²SCAN-D4 against ωB97M-V": {"on_each_member's_sign": {"agree": 6, "disagree": 0}, "on_each_pair's_order": {"agree": 12, "disagree": 0, "too_close_to_tell": 3}, "mean_difference": -1.37, "mean_absolute_difference_as_percent_of_the_mean_size": 4.4, "mean_absolute_difference_in_changes_between_members_as_percent_of_their_mean_size": 16.4}, "LC-ωPBE-D3(BJ) against ωB97M-V": {"on_each_member's_sign": {"agree": 6, "disagree": 0}, "on_each_pair's_order": {"agree": 12, "disagree": 0, "too_close_to_tell": 3}, "mean_difference": -0.617, "mean_absolute_difference_as_percent_of_the_mean_size": 1.3, "mean_absolute_difference_in_changes_between_members_as_percent_of_their_mean_size": 2.8}, "ωB97M-V in C-PCM against ωB97M-V": {"on_each_member's_sign": {"agree": 6, "disagree": 0}, "on_each_pair's_order": {"agree": 9, "disagree": 1, "too_close_to_tell": 5}, "mean_difference": 1.7, "mean_absolute_difference_as_percent_of_the_mean_size": 8.3, "mean_absolute_difference_in_changes_between_members_as_percent_of_their_mean_size": 25.9}}}, {"quantity": "the path's highest free energy above the separate reactants at 25 °C, in kJ/mol", "methods_and_checks": ["Each cluster is a free molecule, whose name gives the bond that breaks after a dash, or as atoms 1 and 2 of its SMILES, and one step's rate isn't a film's etch rate. The functionals' values are def2-TZVPD single points by PySCF 2.15.1, in SMD water unless another continuum is named, on B3LYP-D4's structures, which a learned potential proposed, and with B3LYP-D4's vibrations. Any CCSD(T) is Psi4 1.11's DLPNO, with MP2's correction to the basis limit and ωB97M-V's solvation. The separate reactants are the cluster alone, and the etchant with its waters, each at 1 mol/L but for water, which is pure. Every method's barrier is along the path whose top is the lowest found by ωB97M-V, though it may start from a minimum beside that path, and every method's highest free energy is on that same path, which needn't be the lowest by the other methods. These calculations missed their check against measurements. ωB97M-V's barriers are 13 kJ/mol (17%) off on average for molecules in water, and order 49 of 53 clearly different pairs rightly, but its differences are about as far off as the measured ones are large. Against films' etch rates it's 27 kJ/mol (30%) off for Si, Ge and their compounds, and 44 (54%) too low for metals' oxides. It orders only 24 of 35 clear pairs of films rightly, and wrongly makes nitride faster than silica in dilute HF, and Ge slower than Si in H₂O₂.", "A metal starts with at most four neighbours here, fewer than it has in many solids, and so may react far more easily than its film. Its levels include its uptake of water, which is taken to be fast, so they aren't like for like with a nonmetal's. It can take up only the case's own few waters, which it shares with any second metal, so it may still have too few.", {"for": ["no further water molecules", "1 further water molecule"], "about": "The continuum alone hydrates a small ion too weakly, so with few waters the separate reactants lie too high, by tens of kJ/mol where there are none, and the levels above them are too low. The barrier can still be much higher, with so little water to carry a proton or hydrate the group that leaves."}], "members": [{"member": "no further water molecules", "ωB97M-V": -5.5, "PBE0-D3(BJ)": -10.1, "r²SCAN-D4": -23.8, "LC-ωPBE-D3(BJ)": 2.3, "ωB97M-V in C-PCM": -11.2}, {"member": "1 further water molecule", "ωB97M-V": -44.9, "PBE0-D3(BJ)": -39.5, "r²SCAN-D4": -57.1, "LC-ωPBE-D3(BJ)": -36.0, "ωB97M-V in C-PCM": -60.9}, {"member": "2 further water molecules", "ωB97M-V": -53.5, "PBE0-D3(BJ)": -40.8, "r²SCAN-D4": -62.9, "LC-ωPBE-D3(BJ)": -44.4, "ωB97M-V in C-PCM": -74.8}, {"member": "3 further water molecules", "ωB97M-V": -65.2, "PBE0-D3(BJ)": -46.6, "r²SCAN-D4": -75.9, "LC-ωPBE-D3(BJ)": -56.7, "ωB97M-V in C-PCM": -82.7}, {"member": "4 further water molecules", "ωB97M-V": -50.4, "PBE0-D3(BJ)": -36.9, "r²SCAN-D4": -68.5, "LC-ωPBE-D3(BJ)": -42.0, "ωB97M-V in C-PCM": -75.3}, {"member": "6 further water molecules", "ωB97M-V": -64.5, "PBE0-D3(BJ)": -53.1, "r²SCAN-D4": -82.9, "LC-ωPBE-D3(BJ)": -57.8, "ωB97M-V in C-PCM": -94.5}], "agreement": {"margin": 4.0, "all methods": {"on_each_member's_sign": {"agree": 5, "disagree": 0, "too_close_to_tell": 1}, "on_each_pair's_order": {"agree": 11, "disagree": 0, "too_close_to_tell": 4}}, "PBE0-D3(BJ) against ωB97M-V": {"on_each_member's_sign": {"agree": 6, "disagree": 0}, "on_each_pair's_order": {"agree": 11, "disagree": 0, "too_close_to_tell": 4}, "mean_difference": 9.5, "mean_absolute_difference_as_percent_of_the_mean_size": 23.3, "mean_absolute_difference_in_changes_between_members_as_percent_of_their_mean_size": 39.3}, "r²SCAN-D4 against ωB97M-V": {"on_each_member's_sign": {"agree": 6, "disagree": 0}, "on_each_pair's_order": {"agree": 13, "disagree": 0, "too_close_to_tell": 2}, "mean_difference": -14.5, "mean_absolute_difference_as_percent_of_the_mean_size": 30.7, "mean_absolute_difference_in_changes_between_members_as_percent_of_their_mean_size": 20.4}, "LC-ωPBE-D3(BJ) against ωB97M-V": {"on_each_member's_sign": {"agree": 5, "disagree": 0, "too_close_to_tell": 1}, "on_each_pair's_order": {"agree": 13, "disagree": 0, "too_close_to_tell": 2}, "mean_difference": 8.23, "mean_absolute_difference_as_percent_of_the_mean_size": 17.4, "mean_absolute_difference_in_changes_between_members_as_percent_of_their_mean_size": 4.3}, "ωB97M-V in C-PCM against ωB97M-V": {"on_each_member's_sign": {"agree": 6, "disagree": 0}, "on_each_pair's_order": {"agree": 13, "disagree": 0, "too_close_to_tell": 2}, "mean_difference": -19.2, "mean_absolute_difference_as_percent_of_the_mean_size": 40.6, "mean_absolute_difference_in_changes_between_members_as_percent_of_their_mean_size": 42.2}}}]}